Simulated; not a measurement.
{"formula": "Y3RhGa5", "space_group": "P-62m", "property": "plasma frequency and Fermi velocity", "method": {"name": "r²SCAN", "program": "The DFT code and BoltzTraP2 26.3.1", "known_error": "In our tests on 28 metals, its plasma frequencies missed the measured ones by 13% in the median and were mostly too high, most of all in the magnets Fe and FeSn, at 1.7 and 2.6 times the measured."}, "notes": ["BoltzTraP2 interpolated the bands from 264 irreducible k-points. The sums over the Fermi surface are at 300 K, without spin–orbit coupling. The plasma frequency is Drude's, unscreened. All electrons are taken to have one mean free path λ, which isn't calculated. Correlations that make electrons heavier are left out."], "values": {"plasma_frequency_eV": 3.1, "rms_fermi_velocity_1e5_m_per_s": 4.94, "resistivity_times_mean_free_path_1e-16_ohm_m2": 26.6, "lowest_plasma_frequency_eV": 2.87, "highest_plasma_frequency_eV": 3.2, "resistivity_times_mean_free_path_along_best_axis_1e-16_ohm_m2": 25.7, "resistivity_times_mean_free_path_along_worst_axis_1e-16_ohm_m2": 28.8}, "structure": {"cell": {"a": 6.894, "c": 4.29}, "sites": [["Y", "3f", 0.4118, 0, 0], ["Rh", "1a", 0, 0, 0], ["Ga", "2d", "1/3", "2/3", 0.5], ["Ga", "3g", 0.7651, 0, 0.5]], "relaxed_in": "r²SCAN", "starting_structure": "a guess, made by putting other elements into another crystal's structure, and relaxing or resizing it with learned potentials"}, "ground_state": {"method": "r²SCAN", "program": "dft", "energy_above_hull_meV_per_atom": 0, "magnetic_order": "none"}, "notes_on_the_results": {"notes": ["The plasma frequency is 3.20 eV in the ab plane and 2.87 along c, with a root mean square of 3.10. On their own k-mesh, these sums have 0.30 states per eV and atom at the Fermi level.", "The resistivity times λ is 25.7 × 10⁻¹⁶ Ω m² in the ab plane and 28.8 along c, with a harmonic mean of 26.6."]}, "run_times": {"this_property": ["r²SCAN single point with band energies, 2 runs (9 atoms, 324 k-points): 19 s (bands at 48 k-points) and 29 s (bands at 112 k-points) on 4 vCPUs.", "r²SCAN single point with band energies, 3 runs (9 atoms, 324 k-points): from 12 s (bands at 264 k-points) to 21 s (bands at 320 k-points) on 16 vCPUs (AMD EPYC), summing to 49 s.", "BoltzTraP2, band interpolation and Boltzmann transport, 3 runs (9 atoms, 6 bands): from 5 s (48 irreducible k-points) to 6 s (264 irreducible k-points) on 4 vCPUs (AMD EPYC), summing to 17 s.", "Together these used 17 vCPU-minutes."]}}